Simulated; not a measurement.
{"formula": "FrPt2Te3", "space_group": "R-3m", "property": "Bader charges", "method": {"name": "r²SCAN+rVV10, with Bader's analysis of the density", "program": "our DFT code", "known_error": "In our tests on over 100 crystals, our DFT code's and VASP's mean charges of an element differed by 0.01 e in the median, and by about 0.3 e at most, in perchlorates, where our DFT code's match a calculation with all the electrons."}, "notes": ["A Bader charge is not an oxidation state: in a salt it's usually smaller, and in an alloy it also counts how the atoms share the space.", "Our own script averages the atoms' charges, and gives any maximum of the density on a bond between two like atoms of a non-metal or metalloid to those atoms.", "The values leave out spin–orbit coupling.", "The remaining notes are on the crystal's structure and ground state.", "Nearly all the compounds of Fr from which the hull is built are copies of like elements' compounds, so a missing competing phase is likelier than usual.", "Without spin–orbit coupling, a narrow gap in r²SCAN+rVV10 of a compound of Sb, Te, Hg or Tl can be too wide as well as too narrow.", "With spin–orbit coupling a gap in r²SCAN+rVV10 is usually too narrow, so it needn't be nearer the real one than the gap without."], "structure": {"cell": {"a": 7.957, "c": 21.814}, "sites": [["Fr", "6c", 0, 0, 0.2069], ["Pt", "3a", 0, 0, 0], ["Pt", "9e", 0.5, 0, 0], ["Te", "18h", 0.1621, 0.8379, 0.6064]], "relaxed_in": "r²SCAN+rVV10", "starting_structure": "a guess, made by putting other elements into another crystal's structure, with its cell estimated from like compounds, by learned potentials and a fit to DFT's volumes"}, "values": {"mean_charges_e": {"Fr": 0.79, "Pt": -0.46, "Te": 0.04}, "mean_basin_volumes_Å3": {"Fr": 42.7, "Pt": 23.7, "Te": 36.2}}, "ground_state": {"method": "r²SCAN+rVV10", "program": "our DFT code", "energy_above_hull_meV_per_atom": 0, "magnetic_order": "none"}, "run_times": {"this_property": ["Our DFT code, r²SCAN+rVV10 single point with Bader charges (12 atoms, 100 k-points): 80 s on 4 vCPUs (Intel Xeon)."]}}